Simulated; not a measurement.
{"formula": "Ba2Al6O11", "space_group": "Pnnm", "property": "infrared spectrum", "method": {"name": "r²SCAN, from the harmonic vibrations at Γ and the Born charges", "program": "dft", "known_error": "In our tests of r²SCAN on 200 measured infrared and Raman lines of 41 crystals, half of the frequencies were within 1.6% and nine in ten within 7%, soft ones worst, but no intensity was compared with a measurement."}, "notes": ["By symmetry, the optical modes are 29Ag + 29B1g + 25B2g + 25B3g, seen in Raman spectra alone; 25B1u + 33B2u + 33B3u, seen in infrared spectra alone; and 26Au, seen in neither.", "Only a few kinds of bond are examined in naming a mode's motion, so it may also stretch others.", "The lines are at their harmonic, transverse frequencies. Stability away from Γ wasn't calculated. Intensities are areas, averaged over directions and for a mole of the formula as it's written. A relative one has the largest as 100, and is null where symmetry forbids the line. Brackets give the direction of the field that is absorbed. Only the main shares of the kinetic energy are given.", "The remaining notes are on the crystal's structure and ground state.", "The gap in r²SCAN is typically 20 to 30% too narrow, by our tests."], "caution": "Some of these results are doubtful; see the notes after them.", "values": {"infrared_active_lines": 91, "strongest_line_cm-1": 746, "its_intensity_km_per_mol": 973, "total_intensity_km_per_mol": 13018, "highest_polar_longitudinal_frequency_cm-1": 936, "lines": [{"frequency_cm-1": 44, "symmetry": "B2g", "relative_intensity": null, "raman_active": true, "kinetic_energy": "Ba 79%"}, {"frequency_cm-1": 51, "symmetry": "B2u (∥ b)", "relative_intensity": 0, "raman_active": false, "kinetic_energy": "Ba 54%, Al 23%, O 22%"}, {"frequency_cm-1": 57, "symmetry": "Au", "relative_intensity": null, "raman_active": false, "kinetic_energy": "Ba 46%, Al 27%, O 27%"}, {"frequency_cm-1": 60, "symmetry": "Ag", "relative_intensity": null, "raman_active": true, "kinetic_energy": "Ba 73%"}, {"frequency_cm-1": 64, "symmetry": "B3g", "relative_intensity": null, "raman_active": true, "kinetic_energy": "Ba 91%"}, {"frequency_cm-1": 76, "symmetry": "Au", "relative_intensity": null, "raman_active": false, "kinetic_energy": "Ba 48%, O 31%, Al 20%"}, {"frequency_cm-1": 78, "symmetry": "B1g", "relative_intensity": null, "raman_active": true, "kinetic_energy": "Ba 95%"}, {"frequency_cm-1": 79, "symmetry": "B3u (∥ a)", "relative_intensity": 0, "raman_active": false, "kinetic_energy": "Ba 82%"}, {"frequency_cm-1": 83, "symmetry": "B2u (∥ b)", "relative_intensity": 3, "raman_active": false, "kinetic_energy": "Ba 90%"}, {"frequency_cm-1": 83, "symmetry": "B1u (∥ c)", "relative_intensity": 9, "raman_active": false, "kinetic_energy": "Ba 58%, O 23%, Al 19%"}, {"frequency_cm-1": 83, "symmetry": "Ag", "relative_intensity": null, "raman_active": true, "kinetic_energy": "Ba 97%"}, {"frequency_cm-1": 83, "symmetry": "B3u (∥ a)", "relative_intensity": 0, "raman_active": false, "kinetic_energy": "Ba 63%, O 21%, Al 16%"}, {"frequency_cm-1": 87, "symmetry": "B1g", "relative_intensity": null, "raman_active": true, "kinetic_energy": "Ba 96%"}, {"frequency_cm-1": 93, "symmetry": "B2g", "relative_intensity": null, "raman_active": true, "kinetic_energy": "Ba 78%"}, {"frequency_cm-1": 94, "symmetry": "B3u (∥ a)", "relative_intensity": 3, "raman_active": false, "kinetic_energy": "Ba 87%"}, {"frequency_cm-1": 95, "symmetry": "B2u (∥ b)", "relative_intensity": 1, "raman_active": false, "kinetic_energy": "Ba 90%"}, {"frequency_cm-1": 101, "symmetry": "B1g", "relative_intensity": null, "raman_active": true, "kinetic_energy": "Ba 80%"}, {"frequency_cm-1": 102, "symmetry": "B1u (∥ c)", "relative_intensity": 0, "raman_active": false, "kinetic_energy": "Ba 67%, O 18%, Al 15%"}, {"frequency_cm-1": 105, "symmetry": "Ag", "relative_intensity": null, "raman_active": true, "kinetic_energy": "Ba 89%"}, {"frequency_cm-1": 107, "symmetry": "B2u (∥ b)", "relative_intensity": 0, "raman_active": false, "kinetic_energy": "Ba 43%, O 29%, Al 29%"}, {"frequency_cm-1": 109, "symmetry": "B3u (∥ a)", "relative_intensity": 5, "raman_active": false, "kinetic_energy": "Ba 41%, Al 30%, O 29%"}, {"frequency_cm-1": 110, "symmetry": "B3g", "relative_intensity": null, "raman_active": true, "kinetic_energy": "Ba 79%"}, {"frequency_cm-1": 114, "symmetry": "B1g", "relative_intensity": null, "raman_active": true, "kinetic_energy": "Ba 74%, O 17%"}, {"frequency_cm-1": 118, "symmetry": "Au", "relative_intensity": null, "raman_active": false, "kinetic_energy": "Ba 87%"}, {"frequency_cm-1": 132, "symmetry": "B3g", "relative_intensity": null, "raman_active": true, "kinetic_energy": "O 64%, Al 26%"}, {"frequency_cm-1": 134, "symmetry": "Ag", "relative_intensity": null, "raman_active": true, "kinetic_energy": "Ba 60%, O 33%"}, {"frequency_cm-1": 134, "symmetry": "B3u (∥ a)", "relative_intensity": 14, "raman_active": false, "kinetic_energy": "O 53%, Ba 24%, Al 23%"}, {"frequency_cm-1": 136, "symmetry": "Ag", "relative_intensity": null, "raman_active": true, "kinetic_energy": "Ba 43%, O 39%, Al 19%"}, {"frequency_cm-1": 142, "symmetry": "Au", "relative_intensity": null, "raman_active": false, "kinetic_energy": "O 62%, Al 29%"}, {"frequency_cm-1": 142, "symmetry": "B2g", "relative_intensity": null, "raman_active": true, "kinetic_energy": "O 44%, Ba 29%, Al 27%"}, {"frequency_cm-1": 143, "symmetry": "B2u (∥ b)", "relative_intensity": 27, "raman_active": false, "kinetic_energy": "O 44%, Ba 38%, Al 18%"}, {"frequency_cm-1": 152, "symmetry": "B3u (∥ a)", "relative_intensity": 4, "raman_active": false, "kinetic_energy": "O 82%, Al 15%"}, {"frequency_cm-1": 152, "symmetry": "B1u (∥ c)", "relative_intensity": 13, "raman_active": false, "kinetic_energy": "O 47%, Al 34%, Ba 19%"}, {"frequency_cm-1": 157, "symmetry": "Ag", "relative_intensity": null, "raman_active": true, "kinetic_energy": "O 65%, Ba 27%"}, {"frequency_cm-1": 173, "symmetry": "B2g", "relative_intensity": null, "raman_active": true, "kinetic_energy": "O 54%, Al 40%"}, {"frequency_cm-1": 173, "symmetry": "B3g", "relative_intensity": null, "raman_active": true, "kinetic_energy": "O 61%, Al 25%"}, {"frequency_cm-1": 176, "symmetry": "B1g", "relative_intensity": null, "raman_active": true, "kinetic_energy": "O 50%, Ba 35%"}, {"frequency_cm-1": 177, "symmetry": "B2u (∥ b)", "relative_intensity": 8, "raman_active": false, "kinetic_energy": "O 54%, Al 23%, Ba 23%"}, {"frequency_cm-1": 180, "symmetry": "B3u (∥ a)", "relative_intensity": 0, "raman_active": false, "kinetic_energy": "Al 36%, O 32%, Ba 32%"}, {"frequency_cm-1": 196, "symmetry": "B2u (∥ b)", "relative_intensity": 0, "raman_active": false, "kinetic_energy": "Al 66%, O 34%"}, {"frequency_cm-1": 199, "symmetry": "B3u (∥ a)", "relative_intensity": 6, "raman_active": false, "kinetic_energy": "Al 58%, O 38%"}, {"frequency_cm-1": 201, "symmetry": "B2u (∥ b)", "relative_intensity": 0, "raman_active": false, "kinetic_energy": "O 72%, Al 24%"}, {"frequency_cm-1": 202, "symmetry": "B3g", "relative_intensity": null, "raman_active": true, "kinetic_energy": "O 51%, Al 48%"}, {"frequency_cm-1": 202, "symmetry": "B1u (∥ c)", "relative_intensity": 2, "raman_active": false, "kinetic_energy": "O 59%, Al 35%"}, {"frequency_cm-1": 206, "symmetry": "Au", "relative_intensity": null, "raman_active": false, "kinetic_energy": "O 63%, Al 32%"}, {"frequency_cm-1": 207, "symmetry": "B1g", "relative_intensity": null, "raman_active": true, "kinetic_energy": "O 74%, Al 21%"}, {"frequency_cm-1": 208, "symmetry": "B2g", "relative_intensity": null, "raman_active": true, "kinetic_energy": "O 78%, Al 19%"}, {"frequency_cm-1": 218, "symmetry": "B3u (∥ a)", "relative_intensity": 2, "raman_active": false, "kinetic_energy": "O 48%, Al 44%"}, {"frequency_cm-1": 227, "symmetry": "Ag", "relative_intensity": null, "raman_active": true, "kinetic_energy": "O 78%, Al 19%"}, {"frequency_cm-1": 229, "symmetry": "B2g", "relative_intensity": null, "raman_active": true, "kinetic_energy": "Al 53%, O 45%"}, {"frequency_cm-1": 236, "symmetry": "B1u (∥ c)", "relative_intensity": 0, "raman_active": false, "kinetic_energy": "O 75%, Al 23%"}, {"frequency_cm-1": 238, "symmetry": "B1g", "relative_intensity": null, "raman_active": true, "kinetic_energy": "O 67%, Al 24%"}, {"frequency_cm-1": 243, "symmetry": "Ag", "relative_intensity": null, "raman_active": true, "kinetic_energy": "O 80%"}, {"frequency_cm-1": 245, "symmetry": "B2u (∥ b)", "relative_intensity": 2, "raman_active": false, "kinetic_energy": "O 63%, Al 31%"}, {"frequency_cm-1": 247, "symmetry": "B1g", "relative_intensity": null, "raman_active": true, "kinetic_energy": "O 87%"}, {"frequency_cm-1": 251, "symmetry": "B2g", "relative_intensity": null, "raman_active": true, "kinetic_energy": "O 66%, Al 32%"}, {"frequency_cm-1": 257, "symmetry": "B3g", "relative_intensity": null, "raman_active": true, "kinetic_energy": "O 53%, Al 47%"}, {"frequency_cm-1": 259, "symmetry": "Au", "relative_intensity": null, "raman_active": false, "kinetic_energy": "O 52%, Al 47%"}, {"frequency_cm-1": 263, "symmetry": "B2u (∥ b)", "relative_intensity": 4, "raman_active": false, "kinetic_energy": "O 76%, Al 23%"}, {"frequency_cm-1": 264, "symmetry": "B3u (∥ a)", "relative_intensity": 0, "raman_active": false, "kinetic_energy": "O 71%, Al 25%"}, {"frequency_cm-1": 271, "symmetry": "B1u (∥ c)", "relative_intensity": 0, "raman_active": false, "kinetic_energy": "O 61%, Al 37%"}, {"frequency_cm-1": 272, "symmetry": "B1g", "relative_intensity": null, "raman_active": true, "kinetic_energy": "O 82%, Al 16%"}, {"frequency_cm-1": 272, "symmetry": "B3g", "relative_intensity": null, "raman_active": true, "kinetic_energy": "Al 55%, O 44%"}, {"frequency_cm-1": 273, "symmetry": "Ag", "relative_intensity": null, "raman_active": true, "kinetic_energy": "O 66%, Al 34%"}, {"frequency_cm-1": 273, "symmetry": "B2g", "relative_intensity": null, "raman_active": true, "kinetic_energy": "O 64%, Al 36%"}, {"frequency_cm-1": 283, "symmetry": "B3g", "relative_intensity": null, "raman_active": true, "kinetic_energy": "O 73%, Al 25%"}, {"frequency_cm-1": 285, "symmetry": "B1u (∥ c)", "relative_intensity": 2, "raman_active": false, "kinetic_energy": "O 73%, Al 27%"}, {"frequency_cm-1": 287, "symmetry": "B2u (∥ b)", "relative_intensity": 0, "raman_active": false, "kinetic_energy": "O 65%, Al 33%"}, {"frequency_cm-1": 287, "symmetry": "Au", "relative_intensity": null, "raman_active": false, "kinetic_energy": "O 70%, Al 29%"}, {"frequency_cm-1": 288, "symmetry": "B1g", "relative_intensity": null, "raman_active": true, "kinetic_energy": "O 82%, Al 18%"}, {"frequency_cm-1": 290, "symmetry": "Au", "relative_intensity": null, "raman_active": false, "kinetic_energy": "O 81%, Al 17%"}, {"frequency_cm-1": 295, "symmetry": "B3g", "relative_intensity": null, "raman_active": true, "kinetic_energy": "O 79%, Al 21%"}, {"frequency_cm-1": 296, "symmetry": "B3u (∥ a)", "relative_intensity": 4, "raman_active": false, "kinetic_energy": "O 72%, Al 27%"}, {"frequency_cm-1": 297, "symmetry": "Au", "relative_intensity": null, "raman_active": false, "kinetic_energy": "O 52%, Al 48%"}, {"frequency_cm-1": 305, "symmetry": "B2u (∥ b)", "relative_intensity": 4, "raman_active": false, "kinetic_energy": "O 70%, Al 30%"}, {"frequency_cm-1": 306, "symmetry": "B3g", "relative_intensity": null, "raman_active": true, "kinetic_energy": "O 61%, Al 39%"}, {"frequency_cm-1": 310, "symmetry": "Au", "relative_intensity": null, "raman_active": false, "kinetic_energy": "O 50%, Al 50%"}, {"frequency_cm-1": 313, "symmetry": "B1u (∥ c)", "relative_intensity": 3, "raman_active": false, "kinetic_energy": "O 51%, Al 48%"}, {"frequency_cm-1": 313, "symmetry": "Ag", "relative_intensity": null, "raman_active": true, "kinetic_energy": "O 74%, Al 26%"}, {"frequency_cm-1": 315, "symmetry": "B2g", "relative_intensity": null, "raman_active": true, "kinetic_energy": "O 67%, Al 32%"}, {"frequency_cm-1": 318, "symmetry": "Ag", "relative_intensity": null, "raman_active": true, "kinetic_energy": "O 90%"}, {"frequency_cm-1": 321, "symmetry": "B3u (∥ a)", "relative_intensity": 0, "raman_active": false, "kinetic_energy": "Al 63%, O 36%"}, {"frequency_cm-1": 324, "symmetry": "B2u (∥ b)", "relative_intensity": 0, "raman_active": false, "kinetic_energy": "Al 81%, O 19%"}, {"frequency_cm-1": 326, "symmetry": "B3u (∥ a)", "relative_intensity": 2, "raman_active": false, "kinetic_energy": "O 53%, Al 45%"}, {"frequency_cm-1": 336, "symmetry": "B3u (∥ a)", "relative_intensity": 2, "raman_active": false, "kinetic_energy": "O 70%, Al 29%"}, {"frequency_cm-1": 346, "symmetry": "B2u (∥ b)", "relative_intensity": 1, "raman_active": false, "kinetic_energy": "O 72%, Al 27%"}, {"frequency_cm-1": 348, "symmetry": "B3u (∥ a)", "relative_intensity": 18, "raman_active": false, "kinetic_energy": "O 71%, Al 29%"}, {"frequency_cm-1": 350, "symmetry": "B1u (∥ c)", "relative_intensity": 0, "raman_active": false, "kinetic_energy": "O 55%, Al 44%"}, {"frequency_cm-1": 353, "symmetry": "B2u (∥ b)", "relative_intensity": 0, "raman_active": false, "kinetic_energy": "O 62%, Al 38%"}, {"frequency_cm-1": 356, "symmetry": "B1g", "relative_intensity": null, "raman_active": true, "kinetic_energy": "O 69%, Al 31%"}, {"frequency_cm-1": 359, "symmetry": "B2g", "relative_intensity": null, "raman_active": true, "kinetic_energy": "O 59%, Al 41%"}, {"frequency_cm-1": 367, "symmetry": "B1g", "relative_intensity": null, "raman_active": true, "kinetic_energy": "O 71%, Al 29%"}, {"frequency_cm-1": 367, "symmetry": "B3g", "relative_intensity": null, "raman_active": true, "kinetic_energy": "O 95%", "motion": "stretches Al–O"}, {"frequency_cm-1": 368, "symmetry": "B2g", "relative_intensity": null, "raman_active": true, "kinetic_energy": "O 95%", "motion": "stretches Al–O"}, {"frequency_cm-1": 372, "symmetry": "Ag", "relative_intensity": null, "raman_active": true, "kinetic_energy": "O 70%, Al 30%"}, {"frequency_cm-1": 376, "symmetry": "Au", "relative_intensity": null, "raman_active": false, "kinetic_energy": "Al 54%, O 46%"}, {"frequency_cm-1": 381, "symmetry": "B2g", "relative_intensity": null, "raman_active": true, "kinetic_energy": "O 67%, Al 33%"}, {"frequency_cm-1": 382, "symmetry": "B3g", "relative_intensity": null, "raman_active": true, "kinetic_energy": "O 69%, Al 31%"}, {"frequency_cm-1": 384, "symmetry": "B3u (∥ a)", "relative_intensity": 44, "raman_active": false, "kinetic_energy": "O 78%, Al 22%"}, {"frequency_cm-1": 385, "symmetry": "B1g", "relative_intensity": null, "raman_active": true, "kinetic_energy": "O 79%, Al 21%"}, {"frequency_cm-1": 385, "symmetry": "Ag", "relative_intensity": null, "raman_active": true, "kinetic_energy": "O 85%"}, {"frequency_cm-1": 385, "symmetry": "B2u (∥ b)", "relative_intensity": 0, "raman_active": false, "kinetic_energy": "O 83%, Al 16%"}, {"frequency_cm-1": 390, "symmetry": "B1u (∥ c)", "relative_intensity": 19, "raman_active": false, "kinetic_energy": "O 52%, Al 48%"}, {"frequency_cm-1": 391, "symmetry": "B3g", "relative_intensity": null, "raman_active": true, "kinetic_energy": "Al 56%, O 43%"}, {"frequency_cm-1": 392, "symmetry": "B3u (∥ a)", "relative_intensity": 5, "raman_active": false, "kinetic_energy": "O 68%, Al 32%"}, {"frequency_cm-1": 397, "symmetry": "B2u (∥ b)", "relative_intensity": 4, "raman_active": false, "kinetic_energy": "O 62%, Al 38%"}, {"frequency_cm-1": 398, "symmetry": "Au", "relative_intensity": null, "raman_active": false, "kinetic_energy": "O 55%, Al 44%"}, {"frequency_cm-1": 406, "symmetry": "Au", "relative_intensity": null, "raman_active": false, "kinetic_energy": "O 53%, Al 47%"}, {"frequency_cm-1": 411, "symmetry": "B1u (∥ c)", "relative_intensity": 23, "raman_active": false, "kinetic_energy": "O 56%, Al 43%"}, {"frequency_cm-1": 413, "symmetry": "Ag", "relative_intensity": null, "raman_active": true, "kinetic_energy": "O 82%, Al 18%"}, {"frequency_cm-1": 414, "symmetry": "B2u (∥ b)", "relative_intensity": 61, "raman_active": false, "kinetic_energy": "O 77%, Al 23%"}, {"frequency_cm-1": 420, "symmetry": "B1g", "relative_intensity": null, "raman_active": true, "kinetic_energy": "O 89%"}, {"frequency_cm-1": 423, "symmetry": "B2g", "relative_intensity": null, "raman_active": true, "kinetic_energy": "O 50%, Al 50%"}, {"frequency_cm-1": 427, "symmetry": "B2g", "relative_intensity": null, "raman_active": true, "kinetic_energy": "Al 58%, O 41%", "motion": "stretches Al–O"}, {"frequency_cm-1": 428, "symmetry": "B3u (∥ a)", "relative_intensity": 19, "raman_active": false, "kinetic_energy": "O 58%, Al 42%"}, {"frequency_cm-1": 428, "symmetry": "B3g", "relative_intensity": null, "raman_active": true, "kinetic_energy": "Al 56%, O 44%"}, {"frequency_cm-1": 429, "symmetry": "B1u (∥ c)", "relative_intensity": 12, "raman_active": false, "kinetic_energy": "O 53%, Al 47%"}, {"frequency_cm-1": 430, "symmetry": "B3u (∥ a)", "relative_intensity": 3, "raman_active": false, "kinetic_energy": "O 71%, Al 29%"}, {"frequency_cm-1": 431, "symmetry": "B2u (∥ b)", "relative_intensity": 7, "raman_active": false, "kinetic_energy": "O 61%, Al 39%"}, {"frequency_cm-1": 434, "symmetry": "Ag", "relative_intensity": null, "raman_active": true, "kinetic_energy": "O 73%, Al 27%"}, {"frequency_cm-1": 438, "symmetry": "B1g", "relative_intensity": null, "raman_active": true, "kinetic_energy": "O 75%, Al 25%"}, {"frequency_cm-1": 448, "symmetry": "Ag", "relative_intensity": null, "raman_active": true, "kinetic_energy": "O 75%, Al 24%"}, {"frequency_cm-1": 452, "symmetry": "B3u (∥ a)", "relative_intensity": 11, "raman_active": false, "kinetic_energy": "O 69%, Al 30%"}, {"frequency_cm-1": 454, "symmetry": "B1u (∥ c)", "relative_intensity": 96, "raman_active": false, "kinetic_energy": "O 58%, Al 42%", "motion": "stretches Al–O"}, {"frequency_cm-1": 455, "symmetry": "Au", "relative_intensity": null, "raman_active": false, "kinetic_energy": "O 56%, Al 44%", "motion": "stretches Al–O"}, {"frequency_cm-1": 457, "symmetry": "Ag", "relative_intensity": null, "raman_active": true, "kinetic_energy": "O 70%, Al 30%"}, {"frequency_cm-1": 459, "symmetry": "B1g", "relative_intensity": null, "raman_active": true, "kinetic_energy": "O 78%, Al 22%"}, {"frequency_cm-1": 462, "symmetry": "Au", "relative_intensity": null, "raman_active": false, "kinetic_energy": "O 76%, Al 24%", "motion": "stretches Al–O"}, {"frequency_cm-1": 463, "symmetry": "B3g", "relative_intensity": null, "raman_active": true, "kinetic_energy": "O 69%, Al 31%"}, {"frequency_cm-1": 466, "symmetry": "B2g", "relative_intensity": null, "raman_active": true, "kinetic_energy": "O 91%"}, {"frequency_cm-1": 466, "symmetry": "B1u (∥ c)", "relative_intensity": 31, "raman_active": false, "kinetic_energy": "O 78%, Al 22%", "motion": "stretches Al–O"}, {"frequency_cm-1": 468, "symmetry": "B3g", "relative_intensity": null, "raman_active": true, "kinetic_energy": "O 77%, Al 23%"}, {"frequency_cm-1": 477, "symmetry": "B2u (∥ b)", "relative_intensity": 0, "raman_active": false, "kinetic_energy": "Al 53%, O 46%", "motion": "stretches Al–O"}, {"frequency_cm-1": 477, "symmetry": "B2g", "relative_intensity": null, "raman_active": true, "kinetic_energy": "Al 73%, O 27%"}, {"frequency_cm-1": 478, "symmetry": "B3g", "relative_intensity": null, "raman_active": true, "kinetic_energy": "Al 74%, O 26%"}, {"frequency_cm-1": 478, "symmetry": "B3u (∥ a)", "relative_intensity": 31, "raman_active": false, "kinetic_energy": "Al 53%, O 47%", "motion": "stretches Al–O"}, {"frequency_cm-1": 480, "symmetry": "Ag", "relative_intensity": null, "raman_active": true, "kinetic_energy": "O 68%, Al 32%"}, {"frequency_cm-1": 483, "symmetry": "B1g", "relative_intensity": null, "raman_active": true, "kinetic_energy": "O 67%, Al 33%"}, {"frequency_cm-1": 490, "symmetry": "Au", "relative_intensity": null, "raman_active": false, "kinetic_energy": "O 58%, Al 42%"}, {"frequency_cm-1": 503, "symmetry": "B1g", "relative_intensity": null, "raman_active": true, "kinetic_energy": "Al 52%, O 47%"}, {"frequency_cm-1": 505, "symmetry": "B1u (∥ c)", "relative_intensity": 38, "raman_active": false, "kinetic_energy": "Al 70%, O 30%", "motion": "stretches Al–O"}, {"frequency_cm-1": 506, "symmetry": "Ag", "relative_intensity": null, "raman_active": true, "kinetic_energy": "O 51%, Al 49%"}, {"frequency_cm-1": 506, "symmetry": "Au", "relative_intensity": null, "raman_active": false, "kinetic_energy": "Al 71%, O 29%", "motion": "stretches Al–O"}, {"frequency_cm-1": 510, "symmetry": "B2u (∥ b)", "relative_intensity": 2, "raman_active": false, "kinetic_energy": "Al 52%, O 48%"}, {"frequency_cm-1": 513, "symmetry": "B2g", "relative_intensity": null, "raman_active": true, "kinetic_energy": "O 55%, Al 45%"}, {"frequency_cm-1": 515, "symmetry": "B1u (∥ c)", "relative_intensity": 4, "raman_active": false, "kinetic_energy": "O 76%, Al 24%", "motion": "stretches Al–O"}, {"frequency_cm-1": 516, "symmetry": "Au", "relative_intensity": null, "raman_active": false, "kinetic_energy": "O 79%, Al 21%", "motion": "stretches Al–O"}, {"frequency_cm-1": 517, "symmetry": "B3u (∥ a)", "relative_intensity": 1, "raman_active": false, "kinetic_energy": "O 76%, Al 24%", "motion": "stretches Al–O"}, {"frequency_cm-1": 517, "symmetry": "B2u (∥ b)", "relative_intensity": 0, "raman_active": false, "kinetic_energy": "O 73%, Al 27%", "motion": "stretches Al–O"}, {"frequency_cm-1": 529, "symmetry": "B1g", "relative_intensity": null, "raman_active": true, "kinetic_energy": "Al 54%, O 45%"}, {"frequency_cm-1": 536, "symmetry": "B3g", "relative_intensity": null, "raman_active": true, "kinetic_energy": "O 81%, Al 19%", "motion": "stretches Al–O"}, {"frequency_cm-1": 538, "symmetry": "B3u (∥ a)", "relative_intensity": 47, "raman_active": false, "kinetic_energy": "O 62%, Al 38%", "motion": "stretches Al–O"}, {"frequency_cm-1": 542, "symmetry": "B1u (∥ c)", "relative_intensity": 21, "raman_active": false, "kinetic_energy": "Al 64%, O 36%"}, {"frequency_cm-1": 543, "symmetry": "B2u (∥ b)", "relative_intensity": 21, "raman_active": false, "kinetic_energy": "O 53%, Al 46%", "motion": "stretches Al–O"}, {"frequency_cm-1": 548, "symmetry": "B2g", "relative_intensity": null, "raman_active": true, "kinetic_energy": "O 62%, Al 38%", "motion": "stretches Al–O"}, {"frequency_cm-1": 550, "symmetry": "B3u (∥ a)", "relative_intensity": 16, "raman_active": false, "kinetic_energy": "O 55%, Al 45%", "motion": "stretches Al–O"}, {"frequency_cm-1": 555, "symmetry": "B2u (∥ b)", "relative_intensity": 2, "raman_active": false, "kinetic_energy": "O 61%, Al 39%"}, {"frequency_cm-1": 562, "symmetry": "Ag", "relative_intensity": null, "raman_active": true, "kinetic_energy": "O 55%, Al 45%", "motion": "stretches Al–O"}, {"frequency_cm-1": 567, "symmetry": "B1g", "relative_intensity": null, "raman_active": true, "kinetic_energy": "O 70%, Al 30%", "motion": "stretches Al–O"}, {"frequency_cm-1": 569, "symmetry": "Ag", "relative_intensity": null, "raman_active": true, "kinetic_energy": "O 93%"}, {"frequency_cm-1": 569, "symmetry": "B1g", "relative_intensity": null, "raman_active": true, "kinetic_energy": "O 87%"}, {"frequency_cm-1": 577, "symmetry": "B3g", "relative_intensity": null, "raman_active": true, "kinetic_energy": "Al 65%, O 35%", "motion": "stretches Al–O"}, {"frequency_cm-1": 580, "symmetry": "Au", "relative_intensity": null, "raman_active": false, "kinetic_energy": "Al 64%, O 35%", "motion": "stretches Al–O"}, {"frequency_cm-1": 588, "symmetry": "B3u (∥ a)", "relative_intensity": 2, "raman_active": false, "kinetic_energy": "Al 77%, O 23%", "motion": "stretches Al–O"}, {"frequency_cm-1": 590, "symmetry": "B2u (∥ b)", "relative_intensity": 11, "raman_active": false, "kinetic_energy": "Al 71%, O 29%", "motion": "stretches Al–O"}, {"frequency_cm-1": 599, "symmetry": "Ag", "relative_intensity": null, "raman_active": true, "kinetic_energy": "O 55%, Al 45%", "motion": "stretches Al–O"}, {"frequency_cm-1": 603, "symmetry": "B3u (∥ a)", "relative_intensity": 3, "raman_active": false, "kinetic_energy": "Al 55%, O 45%", "motion": "stretches Al–O"}, {"frequency_cm-1": 605, "symmetry": "Ag", "relative_intensity": null, "raman_active": true, "kinetic_energy": "Al 70%, O 30%", "motion": "stretches Al–O"}, {"frequency_cm-1": 608, "symmetry": "B3u (∥ a)", "relative_intensity": 20, "raman_active": false, "kinetic_energy": "Al 68%, O 32%", "motion": "stretches Al–O"}, {"frequency_cm-1": 618, "symmetry": "B1g", "relative_intensity": null, "raman_active": true, "kinetic_energy": "O 95%", "motion": "stretches Al–O"}, {"frequency_cm-1": 619, "symmetry": "B2u (∥ b)", "relative_intensity": 38, "raman_active": false, "kinetic_energy": "O 60%, Al 40%", "motion": "stretches Al–O"}, {"frequency_cm-1": 622, "symmetry": "Ag", "relative_intensity": null, "raman_active": true, "kinetic_energy": "O 89%", "motion": "stretches Al–O"}, {"frequency_cm-1": 627, "symmetry": "B2u (∥ b)", "relative_intensity": 0, "raman_active": false, "kinetic_energy": "Al 59%, O 40%", "motion": "stretches Al–O"}, {"frequency_cm-1": 629, "symmetry": "B3u (∥ a)", "relative_intensity": 5, "raman_active": false, "kinetic_energy": "O 51%, Al 49%", "motion": "stretches Al–O"}, {"frequency_cm-1": 634, "symmetry": "B1g", "relative_intensity": null, "raman_active": true, "kinetic_energy": "Al 52%, O 48%"}, {"frequency_cm-1": 635, "symmetry": "B1u (∥ c)", "relative_intensity": 13, "raman_active": false, "kinetic_energy": "O 62%, Al 38%", "motion": "stretches Al–O"}, {"frequency_cm-1": 637, "symmetry": "Au", "relative_intensity": null, "raman_active": false, "kinetic_energy": "O 59%, Al 41%", "motion": "stretches Al–O"}, {"frequency_cm-1": 641, "symmetry": "B1g", "relative_intensity": null, "raman_active": true, "kinetic_energy": "O 55%, Al 45%", "motion": "stretches Al–O"}, {"frequency_cm-1": 646, "symmetry": "Ag", "relative_intensity": null, "raman_active": true, "kinetic_energy": "O 51%, Al 49%", "motion": "stretches Al–O"}, {"frequency_cm-1": 654, "symmetry": "B2g", "relative_intensity": null, "raman_active": true, "kinetic_energy": "Al 60%, O 40%", "motion": "stretches Al–O"}, {"frequency_cm-1": 655, "symmetry": "B1u (∥ c)", "relative_intensity": 0, "raman_active": false, "kinetic_energy": "Al 61%, O 39%", "motion": "stretches Al–O"}, {"frequency_cm-1": 659, "symmetry": "B2u (∥ b)", "relative_intensity": 69, "raman_active": false, "kinetic_energy": "Al 64%, O 36%", "motion": "stretches Al–O"}, {"frequency_cm-1": 684, "symmetry": "B3u (∥ a)", "relative_intensity": 75, "raman_active": false, "kinetic_energy": "O 58%, Al 42%", "motion": "stretches Al–O"}, {"frequency_cm-1": 688, "symmetry": "B2u (∥ b)", "relative_intensity": 0, "raman_active": false, "kinetic_energy": "O 57%, Al 43%", "motion": "stretches Al–O"}, {"frequency_cm-1": 690, "symmetry": "B1g", "relative_intensity": null, "raman_active": true, "kinetic_energy": "Al 50%, O 50%", "motion": "stretches Al–O"}, {"frequency_cm-1": 706, "symmetry": "B2g", "relative_intensity": null, "raman_active": true, "kinetic_energy": "O 74%, Al 26%", "motion": "stretches Al–O"}, {"frequency_cm-1": 706, "symmetry": "B3g", "relative_intensity": null, "raman_active": true, "kinetic_energy": "O 73%, Al 27%", "motion": "stretches Al–O"}, {"frequency_cm-1": 723, "symmetry": "B2g", "relative_intensity": null, "raman_active": true, "kinetic_energy": "O 76%, Al 24%", "motion": "stretches Al–O"}, {"frequency_cm-1": 724, "symmetry": "B3g", "relative_intensity": null, "raman_active": true, "kinetic_energy": "O 76%, Al 24%", "motion": "stretches Al–O"}, {"frequency_cm-1": 745, "symmetry": "B1u (∥ c)", "relative_intensity": 21, "raman_active": false, "kinetic_energy": "O 77%, Al 23%", "motion": "stretches Al–O"}, {"frequency_cm-1": 746, "symmetry": "B2u (∥ b)", "relative_intensity": 100, "raman_active": false, "kinetic_energy": "O 68%, Al 32%", "motion": "stretches Al–O"}, {"frequency_cm-1": 747, "symmetry": "Au", "relative_intensity": null, "raman_active": false, "kinetic_energy": "O 77%, Al 23%", "motion": "stretches Al–O"}, {"frequency_cm-1": 778, "symmetry": "B1u (∥ c)", "relative_intensity": 40, "raman_active": false, "kinetic_energy": "O 81%, Al 19%", "motion": "stretches Al–O"}, {"frequency_cm-1": 779, "symmetry": "Au", "relative_intensity": null, "raman_active": false, "kinetic_energy": "O 79%, Al 21%", "motion": "stretches Al–O"}, {"frequency_cm-1": 787, "symmetry": "B2g", "relative_intensity": null, "raman_active": true, "kinetic_energy": "O 73%, Al 27%", "motion": "stretches Al–O"}, {"frequency_cm-1": 788, "symmetry": "B3g", "relative_intensity": null, "raman_active": true, "kinetic_energy": "O 73%, Al 27%", "motion": "stretches Al–O"}, {"frequency_cm-1": 792, "symmetry": "B3u (∥ a)", "relative_intensity": 39, "raman_active": false, "kinetic_energy": "O 63%, Al 37%", "motion": "stretches Al–O"}, {"frequency_cm-1": 797, "symmetry": "B1u (∥ c)", "relative_intensity": 24, "raman_active": false, "kinetic_energy": "O 72%, Al 28%", "motion": "stretches Al–O"}, {"frequency_cm-1": 797, "symmetry": "Au", "relative_intensity": null, "raman_active": false, "kinetic_energy": "O 72%, Al 28%", "motion": "stretches Al–O"}, {"frequency_cm-1": 797, "symmetry": "Ag", "relative_intensity": null, "raman_active": true, "kinetic_energy": "O 85%, Al 15%", "motion": "stretches Al–O"}, {"frequency_cm-1": 797, "symmetry": "B1g", "relative_intensity": null, "raman_active": true, "kinetic_energy": "O 85%, Al 15%", "motion": "stretches Al–O"}, {"frequency_cm-1": 812, "symmetry": "B3g", "relative_intensity": null, "raman_active": true, "kinetic_energy": "O 74%, Al 26%", "motion": "stretches Al–O"}, {"frequency_cm-1": 813, "symmetry": "Au", "relative_intensity": null, "raman_active": false, "kinetic_energy": "O 73%, Al 27%", "motion": "stretches Al–O"}, {"frequency_cm-1": 815, "symmetry": "B3u (∥ a)", "relative_intensity": 54, "raman_active": false, "kinetic_energy": "O 74%, Al 26%", "motion": "stretches Al–O"}, {"frequency_cm-1": 815, "symmetry": "Ag", "relative_intensity": null, "raman_active": true, "kinetic_energy": "O 74%, Al 26%", "motion": "stretches Al–O"}, {"frequency_cm-1": 821, "symmetry": "B2g", "relative_intensity": null, "raman_active": true, "kinetic_energy": "O 77%, Al 23%", "motion": "stretches Al–O"}, {"frequency_cm-1": 821, "symmetry": "B1u (∥ c)", "relative_intensity": 29, "raman_active": false, "kinetic_energy": "O 76%, Al 24%", "motion": "stretches Al–O"}, {"frequency_cm-1": 835, "symmetry": "B2u (∥ b)", "relative_intensity": 42, "raman_active": false, "kinetic_energy": "O 72%, Al 28%", "motion": "stretches Al–O"}, {"frequency_cm-1": 855, "symmetry": "B2g", "relative_intensity": null, "raman_active": true, "kinetic_energy": "O 81%, Al 19%", "motion": "stretches Al–O"}, {"frequency_cm-1": 858, "symmetry": "B3u (∥ a)", "relative_intensity": 6, "raman_active": false, "kinetic_energy": "O 73%, Al 27%", "motion": "stretches Al–O"}, {"frequency_cm-1": 858, "symmetry": "B3g", "relative_intensity": null, "raman_active": true, "kinetic_energy": "O 77%, Al 23%", "motion": "stretches Al–O"}, {"frequency_cm-1": 867, "symmetry": "B1u (∥ c)", "relative_intensity": 0, "raman_active": false, "kinetic_energy": "O 79%, Al 21%", "motion": "stretches Al–O"}, {"frequency_cm-1": 868, "symmetry": "Au", "relative_intensity": null, "raman_active": false, "kinetic_energy": "O 75%, Al 25%", "motion": "stretches Al–O"}, {"frequency_cm-1": 868, "symmetry": "B1g", "relative_intensity": null, "raman_active": true, "kinetic_energy": "O 75%, Al 25%", "motion": "stretches Al–O"}, {"frequency_cm-1": 870, "symmetry": "B2u (∥ b)", "relative_intensity": 8, "raman_active": false, "kinetic_energy": "O 82%, Al 18%", "motion": "stretches Al–O"}, {"frequency_cm-1": 874, "symmetry": "Ag", "relative_intensity": null, "raman_active": true, "kinetic_energy": "O 69%, Al 31%", "motion": "stretches Al–O"}, {"frequency_cm-1": 877, "symmetry": "B2g", "relative_intensity": null, "raman_active": true, "kinetic_energy": "O 85%, Al 15%", "motion": "stretches Al–O"}, {"frequency_cm-1": 878, "symmetry": "B1u (∥ c)", "relative_intensity": 44, "raman_active": false, "kinetic_energy": "O 84%, Al 16%", "motion": "stretches Al–O"}, {"frequency_cm-1": 880, "symmetry": "B1g", "relative_intensity": null, "raman_active": true, "kinetic_energy": "O 72%, Al 28%", "motion": "stretches Al–O"}, {"frequency_cm-1": 891, "symmetry": "B2u (∥ b)", "relative_intensity": 33, "raman_active": false, "kinetic_energy": "O 69%, Al 31%", "motion": "stretches Al–O"}, {"frequency_cm-1": 914, "symmetry": "B3g", "relative_intensity": null, "raman_active": true, "kinetic_energy": "O 81%, Al 19%", "motion": "stretches Al–O"}, {"frequency_cm-1": 915, "symmetry": "B3u (∥ a)", "relative_intensity": 2, "raman_active": false, "kinetic_energy": "O 74%, Al 26%", "motion": "stretches Al–O"}, {"frequency_cm-1": 915, "symmetry": "Au", "relative_intensity": null, "raman_active": false, "kinetic_energy": "O 81%, Al 19%", "motion": "stretches Al–O"}, {"frequency_cm-1": 915, "symmetry": "Ag", "relative_intensity": null, "raman_active": true, "kinetic_energy": "O 75%, Al 25%", "motion": "stretches Al–O"}, {"frequency_cm-1": 937, "symmetry": "B1g", "relative_intensity": null, "raman_active": true, "kinetic_energy": "O 68%, Al 31%", "motion": "stretches Al–O"}]}, "structure": {"cell": {"a": 4.923, "b": 22.766, "c": 8.483}, "sites": [["Ba", "4g", 0.0305, 0.1558, 0], ["Ba", "4g", 0.3936, 0.6386, 0], ["Al", "2a", 0, 0, 0], ["Al", "2c", 0, 0.5, 0], ["Al", "4e", 0, 0, 0.3327], ["Al", "8h", 0.011, 0.4274, 0.3194], ["Al", "8h", 0.1129, 0.2869, 0.2039], ["O", "4g", 0.0649, 0.2953, 0], ["O", "4g", 0.3274, 0.4579, 0], ["O", "4g", 0.3338, 0.0565, 0], ["O", "8h", 0.011, 0.3501, 0.3058], ["O", "8h", 0.0365, 0.7792, 0.2644], ["O", "8h", 0.1519, 0.9538, 0.1626], ["O", "8h", 0.1763, 0.5461, 0.1601]], "relaxed_in": "r²SCAN", "starting_structure": "a guess, made by putting other elements into another crystal's structure, and relaxing or resizing it with learned potentials"}, "ground_state": {"method": "r²SCAN", "program": "dft", "energy_above_hull_meV_per_atom": 0, "magnetic_order": "none"}, "notes_on_the_results": {"notes": ["The second strongest line, at 454 cm⁻¹, is 96% as strong as the strongest, so a small error could make them change places.", "The Born charges, as means over directions and each element's atoms, are 2.68 for Ba, 2.71 for Al and −1.96 for O. A line's dipole needn't follow from the mean Born charges, since their principal values run from −2.55 to −1.57 for O."]}, "run_times": {"this_property": ["r²SCAN DFPT Γ-point phonons, permittivity and Born charges with their ground state (76 atoms, 15 k-points, further k-points of its own for the field's response): 10 min on 16 vCPUs (Intel Xeon)."]}}